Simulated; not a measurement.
{"material": "Im-3m Nb(110) on I4₁/a ZrGeO₄(001)", "family": "metals on semiconductors and insulators", "design": {"substrate": "ZrGeO4", "film": "Nb", "fit": 1}, "method": "One abrupt interface between two stoichiometric slabs in vacuum, at 0 K, with the film strained to the substrate. Indices are on the axes of each space group's standard setting. Each crystal was relaxed beforehand in r²SCAN+rVV10 in VASP. The learned potential PET-MAD ranked its faces and endings, and with D3 chose the arrangement, and but for magnetic metals and some other magnets set the film's thinning and inner displacements and each slab's far face, which DFT holds as they are. r²SCAN+rVV10 in our DFT code (PAW, 480 eV, dipole correction) relaxed up to 6 Å on each side of the interface, and the same atoms of each slab alone, for up to three pairs of endings. The values are those of the pair with the highest work of separation less the cost of its two cuts, which is the potential's less what the bare slabs gain in DFT. Band edges are those of the unstrained bulk crystals in HSE06, plus any spin–orbit shift from r²SCAN in VASP, lined up by the atoms' potentials in each slab's middle, and followed to the interface along any field there.", "check_against_measurements": {"summary": "The barriers were compared with published measurements on 249 pairs, whatever face was measured and with a pair's two barriers related by its measured gap, and were 0.45 eV off for electrons and 0.53 for holes (root mean square), with the largest misses on wide gaps. Their differences between two substrates under one metal beat predicting none, though for electrons only narrowly without the gaps of over 5 eV, but those between two metals on one substrate didn't: they were 0.44 eV off against 0.38, though 70% of those measured at 0.2 eV or more had the right sign. The works were compared with those of 62 pairs, mostly from liquid drops on ceramics or glass and then raised by 28% (the median by which the solid metals' calculated surface energies exceed their liquids' measured surface tensions), and were 0.76 J/m² too high on average, most of all on nitrides, SiC and diamond, and their differences were worse than predicting none (1.04 against 0.54 J/m²). The dipole is unchecked. Where two metals' barriers were calculated to differ by 0.65 eV or more, the measured difference was typically a third of that, so a ranking of metals is the calculation's, and may not hold in real contacts. The 25 electron barriers that were calculated at 0.6 eV or less, with 1.5 eV or more for holes, were 0.5 eV too low on average. About a fifth of the library was added after this comparison: most of its magnets, ordered alloys and semimetals, every crystal of over 24 atoms, and those with Pr, Nd or a noble gas. Eleven electron barriers with those metals, seven of them Cr's, were then 0.77 eV off, or 0.43 without Cr on BN, which was 2.2 eV too low. Three more were stopped unfinished.", "properties": {"electron barrier": {"bar": "missed, with an error in a change of substrate of 0.63 eV, against a bar of 0.40 and 1.31 for predicting no change", "least_change_taken_as_resolved": "0.65 eV"}, "hole barrier": {"bar": "missed, with an error in a change of substrate of 0.80 eV, against a bar of 0.40 and 1.71 for predicting no change", "least_change_taken_as_resolved": "0.8 eV"}}, "failed": {"a barrier's change between two metals on one substrate": "an error of 0.44 eV, against a bar of 0.40 and 0.38 for predicting no change", "work of separation": "an error in a change of 1.04 J/m², against a bar of 0.45 and 0.54 for predicting no change"}}, "known_limit": "Against measurements of liquid metals on crystals with a gap, this method's works of separation did worse than predicting no change. They are those of ideal, clean faces, and can be many times the measured ones, above all on diamond, SiC and nitrides. Our DFT code often warns that a k-mesh, which is shifted off Γ, lacks the crystal's symmetry. For 107 bulk crystals with that warning, the HSE06 gaps were within 0.1 eV of VASP's. Its effect on the slabs is untested.", "warnings": ["Nothing tests how far the two crystals would react in time, or whether this interface could be grown. Other faces, endings or oxygen contents can give very different values."], "caution": "Some of these results are doubtful; see the notes after them.", "substrate": {"formula": "ZrGeO4", "space_group": "I4_1/a", "lattice_lengths_A": [4.869, 4.869, 10.553], "face": "(001)", "cells_in_the_ending": 1, "outer_planes_before_relaxing": "O₂, ZrGe at 0.9 Å, O₂ at 1.7 Å, O₂ at 2.6 Å", "on_the_relaxed_bare_face": "each element's outermost atom lies at a depth of 0.0 Å for O, 0.7 Å for Ge and 1.0 Å for Zr", "hse06_gap_eV": 5.82, "r2scan_rvv10_gap_without_spin_orbit_coupling_eV": 4.63, "spin_orbit_coupling_included": true, "bare_ionisation_energy_eV": 8.81, "bare_electron_affinity_eV": 2.99}, "film": {"formula": "Nb", "space_group": "Im-3m", "lattice_lengths_A": [3.294, 3.294, 3.294], "face": "(110)", "cells_in_the_ending": 1, "outer_planes_before_relaxing": "Nb, Nb at 2.3 Å", "note": "The lattice lengths are the unstrained crystal's, and the bare levels the strained film's.", "bare_work_function_eV": 4.64}, "fit": "6 cells of Nb(110) on 2 of ZrGeO₄(001), with [1-10] along [100], in 47.4 Å² and 114 atoms; the film is strained by +4.5% and −1.5% in the plane and −2.4% along its normal", "values": {"electron_barrier_eV": 1.27, "hole_barrier_eV": 4.56, "work_of_separation_J_per_m2": 2.92, "shortest_distance_across_A": 2.06, "interface_dipole_eV": 0.39}, "standard_errors": {}, "definitions": {"electron_barrier_eV": "The substrate's conduction edge less the Fermi level.", "hole_barrier_eV": "The Fermi level less the substrate's valence edge.", "work_of_separation_J_per_m2": "The energy to part the interface into two relaxed slabs, with the film still strained.", "shortest_distance_across_A": "The shortest distance between an atom of the substrate and one of the film.", "interface_dipole_eV": "How far joining raises the film's levels against the substrate's, from where a common vacuum level puts them."}, "search": ["the learned potential PET-MAD, with D3's dispersion, relaxed 32 placings, and has a work of separation of 3.09 J/m² for this one", "ZrGeO₄ ends, before relaxing and in one cell of its face, in O₂, ZrGe at 0.9 Å, O₂ at 1.7 Å, O₂ at 2.6 Å"], "other_endings": [], "bonding": "shortest distance across 2.06 Å (Nb–O, the film's atom first); contacts within 1.17 times their covalent radii and 0.7 Å of both atoms' shortest: Nb–O 21.1 per nm² at 2.06–2.42 Å, Nb–Ge 2.1 per nm² at 2.68 Å", "structure": {"cell_A": [[4.869, 0.0, 0.0], [0.0, 9.737, 0.0], [0.0, 0.0, 43.2]], "symbols": "O O Zr Ge O O O O Zr Ge O O O O Zr Ge O O O O Zr Ge O O O O Zr Ge O O O O Zr Ge O O O O Zr Ge O O O O Zr Ge O O O O Zr Ge O O O O Zr Ge O O O O Zr Ge O O O O Zr Ge O O O O Zr Ge O O O O Zr Ge O O Nb Nb Nb Nb Nb Nb Nb Nb Nb Nb Nb Nb Nb Nb Nb Nb Nb Nb Nb Nb Nb Nb Nb Nb Nb Nb Nb Nb Nb Nb", "substrate_atoms": 84, "positions_from_the_learned_potential_A": [[3.82, 3.63, 7.36], [1.04, 1.23, 7.36], [2.43, 2.43, 8.32], [4.87, 9.74, 8.09], [3.62, 0.88, 9.03], [1.25, 3.98, 9.03], [1.32, 1.59, 10.06], [3.55, 3.28, 10.06], [2.43, 4.87, 10.87], [4.87, 2.43, 10.88], [0.84, 3.74, 11.73], [4.03, 1.13, 11.73], [1.59, 1.14, 12.66], [3.27, 3.73, 12.66], [0.0, 0.0, 13.52], [2.43, 2.43, 13.52], [1.14, 3.27, 14.39], [3.73, 1.59, 14.39], [3.73, 4.03, 15.29], [1.14, 0.84, 15.29], [0.0, 2.43, 16.16], [2.43, 0.0, 16.16], [3.27, 1.3, 17.03], [1.59, 3.57, 17.03], [4.03, 3.57, 17.93], [0.84, 1.3, 17.93], [2.43, 2.43, 18.8], [0.0, 0.0, 18.8], [3.57, 0.84, 19.67], [1.3, 4.03, 19.67], [1.34, 1.61, 20.57], [3.56, 3.27, 20.61], [2.4, 4.85, 21.4], [0.03, 2.43, 21.39], [0.82, 3.72, 22.31], [4.16, 1.06, 22.23], [1.75, 1.13, 23.26], [3.27, 3.61, 23.37], [0.12, 0.07, 23.95], [2.92, 2.05, 24.49], [0.81, 4.36, 25.59], [0.86, 0.91, 25.69], [3.82, 8.5, 7.36], [1.04, 6.1, 7.36], [2.43, 7.3, 8.32], [4.87, 4.87, 8.09], [3.62, 5.75, 9.03], [1.25, 8.85, 9.03], [1.32, 6.46, 10.06], [3.55, 8.14, 10.06], [2.43, 9.74, 10.87], [4.87, 7.3, 10.88], [0.84, 8.61, 11.73], [4.03, 6.0, 11.73], [1.59, 6.01, 12.66], [3.27, 8.6, 12.66], [0.0, 4.87, 13.52], [2.43, 7.3, 13.52], [1.14, 8.14, 14.39], [3.73, 6.46, 14.39], [3.73, 8.9, 15.29], [1.14, 5.71, 15.29], [0.0, 7.3, 16.16], [2.43, 4.87, 16.16], [3.27, 6.17, 17.03], [1.59, 8.44, 17.03], [4.03, 8.44, 17.93], [0.84, 6.17, 17.93], [2.43, 7.3, 18.8], [0.0, 4.87, 18.8], [3.57, 5.71, 19.67], [1.3, 8.9, 19.67], [1.29, 6.44, 20.57], [3.56, 8.16, 20.6], [2.45, 0.04, 21.43], [0.01, 7.32, 21.38], [0.93, 8.51, 22.33], [3.97, 6.07, 22.29], [1.56, 5.97, 23.18], [3.33, 8.58, 23.31], [4.74, 4.85, 23.85], [2.37, 7.3, 24.0], [1.06, 8.03, 25.03], [3.45, 6.29, 25.1], [1.75, 9.2, 35.84], [1.75, 1.09, 33.67], [1.75, 9.21, 31.37], [1.72, 1.06, 29.14], [1.84, 9.18, 26.82], [4.18, 1.09, 35.84], [4.18, 2.71, 33.67], [4.18, 1.09, 31.37], [4.12, 2.68, 29.12], [4.04, 1.06, 26.87], [1.75, 2.71, 35.84], [1.75, 4.34, 33.67], [1.75, 2.72, 31.37], [1.71, 4.34, 29.11], [1.64, 2.65, 26.77], [4.18, 4.33, 35.84], [4.18, 5.96, 33.67], [4.18, 4.34, 31.37], [4.2, 5.97, 29.04], [4.08, 4.23, 27.02], [1.75, 5.96, 35.84], [1.75, 7.58, 33.67], [1.75, 5.96, 31.37], [1.81, 7.56, 29.07], [1.83, 5.82, 26.81], [4.18, 7.58, 35.84], [4.18, 9.21, 33.67], [4.18, 7.58, 31.37], [4.21, 9.17, 29.07], [4.34, 7.51, 26.75]], "relaxed_positions_A": [[3.82, 3.63, 7.36], [1.04, 1.23, 7.36], [2.43, 2.43, 8.32], [4.87, 9.74, 8.09], [3.62, 0.88, 9.03], [1.25, 3.98, 9.03], [1.32, 1.59, 10.06], [3.55, 3.28, 10.06], [2.43, 4.87, 10.87], [4.87, 2.43, 10.88], [0.84, 3.74, 11.73], [4.03, 1.13, 11.73], [1.59, 1.14, 12.66], [3.27, 3.73, 12.66], [0.0, 0.0, 13.52], [2.43, 2.43, 13.52], [1.14, 3.27, 14.39], [3.73, 1.59, 14.39], [3.73, 4.03, 15.29], [1.14, 0.84, 15.29], [0.0, 2.43, 16.16], [2.43, 0.0, 16.16], [3.27, 1.3, 17.03], [1.59, 3.57, 17.03], [4.03, 3.57, 17.93], [0.84, 1.3, 17.93], [2.43, 2.43, 18.8], [0.0, 0.0, 18.8], [3.57, 0.84, 19.67], [1.3, 4.03, 19.67], [1.32, 1.61, 20.56], [3.58, 3.27, 20.58], [2.41, 4.82, 21.45], [0.02, 2.43, 21.43], [0.81, 3.73, 22.32], [4.14, 1.05, 22.22], [1.72, 1.13, 23.24], [3.28, 3.63, 23.29], [0.1, 0.05, 23.99], [2.9, 2.07, 24.47], [0.86, 4.47, 25.58], [0.91, 0.98, 25.67], [3.82, 8.5, 7.36], [1.04, 6.1, 7.36], [2.43, 7.3, 8.32], [4.87, 4.87, 8.09], [3.62, 5.75, 9.03], [1.25, 8.85, 9.03], [1.32, 6.46, 10.06], [3.55, 8.14, 10.06], [2.43, 9.74, 10.87], [4.87, 7.3, 10.88], [0.84, 8.61, 11.73], [4.03, 6.0, 11.73], [1.59, 6.01, 12.66], [3.27, 8.6, 12.66], [0.0, 4.87, 13.52], [2.43, 7.3, 13.52], [1.14, 8.14, 14.39], [3.73, 6.46, 14.39], [3.73, 8.9, 15.29], [1.14, 5.71, 15.29], [0.0, 7.3, 16.16], [2.43, 4.87, 16.16], [3.27, 6.17, 17.03], [1.59, 8.44, 17.03], [4.03, 8.44, 17.93], [0.84, 6.17, 17.93], [2.43, 7.3, 18.8], [0.0, 4.87, 18.8], [3.57, 5.71, 19.67], [1.3, 8.9, 19.67], [1.28, 6.43, 20.56], [3.58, 8.16, 20.57], [2.45, 0.04, 21.47], [0.0, 7.31, 21.39], [0.92, 8.5, 22.33], [3.95, 6.07, 22.28], [1.54, 5.98, 23.19], [3.31, 8.58, 23.26], [4.72, 4.88, 23.89], [2.36, 7.32, 23.99], [1.11, 8.04, 25.06], [3.47, 6.37, 25.06], [1.81, 9.27, 35.86], [1.81, 1.16, 33.68], [1.81, 9.27, 31.39], [1.79, 1.11, 29.16], [1.87, 9.23, 26.85], [4.25, 1.15, 35.86], [4.25, 2.78, 33.68], [4.25, 1.16, 31.39], [4.19, 2.74, 29.19], [4.12, 1.11, 26.89], [1.81, 2.78, 35.86], [1.81, 4.4, 33.68], [1.81, 2.78, 31.39], [1.79, 4.39, 29.16], [1.71, 2.72, 26.78], [4.25, 4.4, 35.86], [4.25, 6.03, 33.68], [4.25, 4.41, 31.39], [4.27, 6.03, 29.13], [4.19, 4.29, 27.07], [1.81, 6.02, 35.86], [1.81, 7.65, 33.68], [1.81, 6.03, 31.39], [1.86, 7.62, 29.12], [1.92, 5.88, 26.85], [4.25, 7.65, 35.86], [4.25, 9.27, 33.68], [4.25, 7.65, 31.39], [4.26, 9.23, 29.12], [4.36, 7.6, 26.8]], "largest_force_eV_per_A": 0.053}, "notes_on_the_results": {"warnings": ["The joined cell has rearranged, moving an atom of O in ZrGeO₄ by 2.3 Å, and another search could end elsewhere.", "The crystals have begun to react or mix, and the values include that. These atoms have lost at least half of their shortest bonds to their own crystal, and are bonded to the other: 1 Ge of ZrGeO₄ (from O to Nb) and 2 O of ZrGeO₄ (from Ge to Nb)."]}, "run_times": ["structure search with the learned potential PET-MAD and D3 (114 atoms): 361 s on 16 vCPUs (AMD EPYC).", "r²SCAN+rVV10 potentials and edges of a bulk crystal in our DFT code (12 atoms): 6 s on 16 vCPUs (AMD EPYC).", "HSE06 band edges of a bulk crystal in our DFT code (12 atoms): 14 s on 16 vCPUs (AMD EPYC).", "r²SCAN+rVV10 relaxation of a slab in our DFT code, 3 runs (30 to 114 atoms): 39 to 431 s each on 16 vCPUs (AMD EPYC, Intel Xeon).", "r²SCAN+rVV10 single point of a slab in our DFT code, 3 runs (30 to 114 atoms): 70 to 269 s each on 16 vCPUs (AMD EPYC, Intel Xeon)."]}